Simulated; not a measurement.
{"material": "P4/ncc Sr₃SiO₅(101) on C2/c Y₂SiO₅(10-1)", "family": "junctions of semiconductors and insulators", "design": {"substrate": "Y2SiO5", "film": "Sr3SiO5", "fit": 1}, "method": "One abrupt interface between two stoichiometric slabs in vacuum, at 0 K, with the film strained to the substrate. Indices are on the axes of each space group's standard setting. Each crystal was relaxed beforehand in r²SCAN+rVV10 in VASP. The learned potential PET-MAD ranked its faces and endings, and with D3 chose the arrangement, and but for magnetic metals and some other magnets set the film's thinning and inner displacements and each slab's far face, which DFT holds as they are. r²SCAN+rVV10 in our DFT code (PAW, 480 eV, dipole correction) relaxed up to 6 Å on each side of the interface, and the same atoms of each slab alone, for up to three pairs of endings. The values are those of the pair with the highest work of separation less the cost of its two cuts, which is the potential's less what the bare slabs gain in DFT. Band edges are those of the unstrained bulk crystals in HSE06, plus any spin–orbit shift from r²SCAN in VASP, lined up by the atoms' potentials in each slab's middle, and followed to the interface along any field there.", "check_against_measurements": {"summary": "The valence offsets were compared with published measurements on 103 pairs, whatever face was measured, and the conduction offsets on 40, many of them derived from measured gaps. They were 0.91 and 0.93 eV off (root mean square). Half of the valence offsets were within 0.38 eV, but 19 missed by over 1 eV, and the worst by 3.9 eV. Sorted afterwards, those with a face that is said to be made neutral by a partly filled plane, or with a warning of a field, did no better than predicting no change, and those with a gap of over 6 eV were about 1.2 eV off. The work and the dipole are unchecked. About a fifth of the library was added after this comparison: most of its magnets, ordered alloys and semimetals, every crystal of over 24 atoms, and those with Pr, Nd or a noble gas.", "properties": {"valence offset": {"bar": "missed, with a mean error in a change of 0.92 eV, against a bar of 0.35 and 1.76 for predicting no change", "least_change_taken_as_resolved": "0.95 eV"}, "conduction offset": {"bar": "missed, with a mean error in a change of 0.70 eV, against a bar of 0.35 and 1.42 for predicting no change", "least_change_taken_as_resolved": "0.95 eV"}}}, "known_limit": "Our DFT code often warns that a k-mesh, which is shifted off Γ, lacks the crystal's symmetry. For 107 bulk crystals with that warning, the HSE06 gaps were within 0.1 eV of VASP's. Its effect on the slabs is untested.", "warnings": ["Only those faces of Y₂SiO₅ that have small cells were tried, so it may have one of lower energy.", "Only those faces of Sr₃SiO₅ that have small cells were tried, so it may have one of lower energy.", "Nothing tests how far the two crystals would react in time, or whether this interface could be grown. Other faces, endings or oxygen contents can give very different values."], "caution": "Some of these results are doubtful; see the notes after them.", "substrate": {"formula": "Y2SiO5", "space_group": "C2/c", "lattice_lengths_A": [14.412, 6.704, 10.377], "face": "(10-1)", "cells_in_the_ending": 1, "outer_planes_before_relaxing": "O₄, Y₂ at 0.4 Å, Si₂O₂ at 1.0 Å, Y₂O₂ at 1.7 Å", "on_the_relaxed_bare_face": "each element's outermost atom lies at a depth of 0.0 Å for O, 0.7 Å for Y and 0.8 Å for Si", "hse06_gap_eV": 6.56, "r2scan_rvv10_gap_without_spin_orbit_coupling_eV": 5.42, "spin_orbit_coupling_included": true, "bare_ionisation_energy_eV": 8.19, "bare_electron_affinity_eV": 1.63}, "film": {"formula": "Sr3SiO5", "space_group": "P4/ncc", "lattice_lengths_A": [6.902, 6.902, 10.787], "face": "(101)", "cells_in_the_ending": 1, "outer_planes_before_relaxing": "O₃, Sr₂O at 1.1 Å, Sr₂Si₂O₂ at 1.4 Å, Sr₂O at 1.8 Å (the cut goes through a plane of O₄, and leaves it partly filled, with O₃)", "on_the_relaxed_bare_face": "each element's outermost atom lies at a depth of 0.0 Å for O, 0.5 Å for Sr and 1.1 Å for Si", "note": "The lattice lengths are the unstrained crystal's, and the bare levels the strained film's.", "hse06_gap_eV": 5.61, "r2scan_rvv10_gap_without_spin_orbit_coupling_eV": 4.64, "spin_orbit_coupling_included": true, "bare_ionisation_energy_eV": 5.95, "bare_electron_affinity_eV": 0.34}, "fit": "1 cell of Sr₃SiO₅(101) on 1 of Y₂SiO₅(10-1), with [010] along [010], in 83.7 Å² and 254 atoms; the film is strained by −2.5% and −2.9% in the plane and +1.4% along its normal", "values": {"valence_offset_eV": 0.68, "conduction_offset_eV": -0.27, "work_of_separation_J_per_m2": 1.56, "shortest_distance_across_A": 2.15, "interface_dipole_eV": -1.56, "alignment": "straddling (type I), with the lower conduction edge in Sr₃SiO₅ and the higher valence edge in Sr₃SiO₅"}, "standard_errors": {"work_of_separation_J_per_m2": 0.08, "valence_offset_eV": 0.07, "conduction_offset_eV": 0.07, "interface_dipole_eV": 0.43, "shortest_distance_across_A": 0.04}, "definitions": {"valence_offset_eV": "The film's valence edge less the substrate's.", "conduction_offset_eV": "The film's conduction edge less the substrate's.", "work_of_separation_J_per_m2": "The energy to part the interface into two relaxed slabs, with the film still strained.", "shortest_distance_across_A": "The shortest distance between an atom of the substrate and one of the film.", "interface_dipole_eV": "How far joining raises the film's levels against the substrate's, from where a common vacuum level puts them.", "standard_errors": "Rough allowances for tied endings, a field in a slab, charge in r²SCAN's bands or a semimetal's gap on the k-mesh. They aren't statistical, and leave out the method's own error."}, "search": ["the learned potential PET-MAD, with D3's dispersion, relaxed 64 placings of 4 pairs of endings, and has a work of separation of 1.63 J/m² for this one", "Y₂SiO₅ ends, before relaxing and in one cell of its face, in O₄, Y₂ at 0.4 Å, Si₂O₂ at 1.0 Å, Y₂O₂ at 1.7 Å", "Sr₃SiO₅ ends, before relaxing and in one cell of its face, in O₃, Sr₂O at 1.1 Å, Sr₂Si₂O₂ at 1.4 Å, Sr₂O at 1.8 Å (the cut goes through a plane of O₄, and leaves it partly filled, with O₃)"], "other_endings": ["in the same DFT with Y₂SiO₅ ending in O₂, Y₂O₂ at 0.4 Å, Si₂O₂ at 1.2 Å, Y₂O₂ at 1.8 Å and Sr₃SiO₅ ending in O₂, O at 0.5 Å, Sr₂O at 1.2 Å, Sr₂Si₂O₂ at 1.6 Å (the cut goes through a plane of O₄, and leaves it partly filled, with O₂), which ranks 0.01 J/m² behind: valence offset +0.53 eV, conduction offset −0.42 eV, dipole −0.70 eV and work of separation 1.72 J/m², with a bare ionisation energy of 7.18 eV for Y₂SiO₅, a bare ionisation energy of 5.95 eV for Sr₃SiO₅ and O–Y nearest across (its joined cell's furthest atom, of O, moved 1.95 Å; less sure, for a rearranged joined cell)", "in the same DFT with Sr₃SiO₅ ending in O₂, O at 0.5 Å, Sr₂O at 1.2 Å, Sr₂Si₂O₂ at 1.6 Å (the cut goes through a plane of O₄, and leaves it partly filled, with O₂), which ranks 0.02 J/m² behind: valence offset +0.61 eV, conduction offset −0.33 eV, dipole −1.62 eV and work of separation 1.59 J/m², with a bare ionisation energy of 5.95 eV for Sr₃SiO₅ and O–Y nearest across (its joined cell's furthest atom, of O, moved 1.27 Å; less sure, for a rearranged joined cell)", "another pair of endings ties with the first, in this ranking or in the potential's alone, so its values could have come first"], "bonding": "shortest distance across 2.15 Å (O–Y, the film's atom first); contacts within 1.17 times their covalent radii and 0.7 Å of both atoms' shortest: O–Y 6.0 per nm² at 2.15–2.65 Å, Sr–O 7.2 per nm² at 2.37–2.57 Å", "structure": {"cell_A": [[6.704, 0.0, 0.0], [0.0, 12.488, 0.0], [0.0, 0.0, 53.76]], "symbols": "O O O O Y Y O O Si Si Y Y O O O O O O O O Y Y Si Si O O Y Y O O O O O O O O Y Y O O Si Si Y Y O O O O O O O O Y Y Si Si O O Y Y O O O O O O O O Y Y O O Si Si Y Y O O O O O O O O Y Y Si Si O O Y Y O O O O O O O O Y Y O O Si Si Y Y O O O O O O O O Y Y Si Si O O Y Y O O O O O O O Sr Sr O O Sr Si Si Sr O O Sr Sr O O O O O O Sr Sr O O Sr Si Si Sr O O Sr Sr O O O O O O Sr Sr O O Sr Si Si Sr O O Sr Sr O O O O O O Sr Sr O O Sr Si Si Sr O O Sr Sr O O O O O O Sr Sr O O Sr Si Si Sr O O Sr Sr O O O O O O Sr Sr O O Sr Si Si Sr O O Sr Sr O O O O O O Sr Sr O O Sr Si Si Sr O O Sr Sr O O O", "substrate_atoms": 128, "positions_from_the_learned_potential_A": [[1.58, 6.9, 6.75], [1.78, 0.65, 6.75], [0.39, 9.42, 6.59], [2.98, 3.18, 6.61], [1.71, 4.81, 7.31], [1.65, 11.05, 7.31], [3.74, 10.59, 7.54], [6.33, 4.35, 7.54], [0.77, 8.1, 7.45], [2.59, 1.86, 7.46], [5.97, 2.32, 8.26], [4.08, 8.55, 8.26], [1.82, 8.75, 8.58], [1.52, 2.51, 8.58], [3.91, 1.32, 8.3], [6.14, 7.56, 8.28], [6.33, 0.09, 8.95], [3.73, 6.33, 8.95], [1.38, 5.3, 9.53], [1.97, 11.54, 9.52], [4.23, 11.78, 9.35], [5.83, 5.54, 9.35], [2.75, 5.92, 10.19], [0.6, 12.17, 10.18], [5.97, 3.35, 10.14], [4.09, 9.59, 10.14], [1.71, 9.34, 10.72], [1.65, 3.1, 10.72], [3.37, 4.61, 10.92], [6.68, 10.86, 10.91], [2.44, 7.16, 11.15], [0.92, 0.92, 11.15], [4.31, 12.09, 11.67], [5.74, 5.85, 11.67], [3.34, 2.12, 11.96], [0.01, 8.36, 11.96], [4.99, 9.9, 12.15], [5.06, 3.65, 12.15], [0.65, 3.32, 12.63], [2.7, 9.57, 12.63], [3.96, 0.81, 12.7], [6.09, 7.05, 12.7], [2.5, 7.41, 13.37], [0.85, 1.17, 13.37], [5.29, 1.43, 13.44], [4.77, 7.67, 13.44], [0.44, 6.56, 13.85], [2.91, 0.32, 13.85], [2.91, 5.28, 14.05], [0.44, 11.52, 14.05], [4.77, 10.41, 14.45], [5.29, 4.16, 14.45], [0.85, 4.43, 14.52], [2.5, 10.67, 14.52], [6.09, 11.03, 15.19], [3.96, 4.79, 15.19], [2.7, 8.52, 15.26], [0.65, 2.27, 15.26], [5.06, 1.94, 15.74], [4.99, 8.19, 15.74], [0.01, 9.72, 15.94], [3.34, 3.47, 15.94], [5.72, 12.25, 16.19], [4.33, 6.0, 16.19], [0.98, 4.72, 16.77], [2.37, 10.96, 16.77], [6.7, 7.25, 17.02], [3.36, 1.0, 17.02], [1.64, 2.53, 17.21], [1.71, 8.78, 17.21], [4.0, 8.45, 17.69], [6.06, 2.2, 17.69], [0.61, 5.93, 17.77], [2.74, 12.18, 17.77], [5.86, 0.05, 18.44], [4.2, 6.29, 18.44], [1.94, 6.56, 18.51], [1.41, 0.31, 18.51], [3.79, 11.69, 18.91], [6.27, 5.44, 18.91], [6.27, 10.4, 19.11], [3.79, 4.16, 19.11], [1.41, 3.05, 19.52], [1.94, 9.29, 19.52], [4.2, 9.55, 19.59], [5.86, 3.31, 19.59], [2.74, 3.67, 20.26], [0.61, 9.91, 20.26], [6.06, 1.16, 20.33], [4.0, 7.4, 20.33], [1.71, 7.07, 20.81], [1.64, 0.82, 20.81], [3.38, 2.36, 20.99], [6.67, 8.6, 20.98], [2.37, 4.89, 21.23], [0.97, 11.13, 21.25], [4.28, 9.83, 21.83], [5.8, 3.56, 21.81], [3.29, 12.35, 22.15], [0.1, 6.11, 22.17], [4.95, 7.65, 22.24], [5.1, 1.37, 22.28], [0.7, 1.12, 22.83], [2.63, 7.41, 22.8], [3.95, 11.02, 22.85], [6.08, 4.78, 22.8], [2.35, 5.2, 23.5], [0.89, 11.46, 23.53], [5.3, 11.66, 23.52], [4.68, 5.46, 23.31], [0.28, 4.35, 24.1], [2.98, 10.56, 24.09], [2.87, 3.13, 24.24], [0.49, 9.4, 24.33], [4.78, 8.24, 24.51], [5.29, 1.91, 24.49], [0.87, 2.05, 24.9], [2.46, 8.33, 24.83], [6.07, 8.84, 25.33], [4.09, 2.72, 25.24], [2.88, 6.26, 25.31], [0.47, 12.42, 25.44], [4.84, 12.19, 25.81], [5.03, 6.06, 25.45], [0.07, 7.49, 25.95], [3.45, 1.6, 26.2], [5.64, 9.93, 26.44], [4.73, 3.99, 26.02], [4.45, 8.51, 46.99], [6.45, 11.18, 47.17], [1.1, 3.14, 46.91], [0.88, 5.64, 46.35], [4.41, 11.92, 46.7], [5.53, 1.6, 46.29], [2.01, 7.73, 46.28], [3.29, 2.86, 45.82], [6.46, 2.9, 46.02], [3.18, 8.89, 46.07], [6.62, 9.21, 46.11], [5.5, 4.24, 46.12], [2.54, 10.38, 46.04], [0.97, 0.02, 45.84], [4.36, 6.33, 45.6], [3.73, 8.57, 44.54], [3.05, 0.79, 44.81], [0.3, 2.69, 44.47], [2.38, 4.98, 44.58], [6.39, 6.64, 44.53], [5.3, 11.23, 44.32], [1.81, 7.5, 43.49], [5.2, 1.19, 43.51], [0.5, 9.52, 43.51], [4.04, 3.35, 43.3], [3.0, 10.83, 43.33], [3.06, 4.64, 43.12], [6.38, 10.88, 43.16], [6.35, 4.6, 43.0], [0.7, 12.14, 43.14], [3.9, 5.97, 42.73], [1.8, 1.74, 42.75], [5.17, 8.06, 42.7], [2.03, 4.24, 41.92], [3.04, 8.88, 41.78], [5.66, 10.63, 41.7], [3.79, 0.47, 41.59], [6.41, 2.21, 41.51], [0.72, 6.86, 41.37], [0.91, 9.32, 40.55], [4.27, 3.08, 40.56], [5.62, 5.08, 40.53], [1.99, 11.46, 40.25], [3.06, 6.47, 40.23], [6.38, 6.46, 40.17], [3.03, 0.21, 40.17], [6.41, 0.2, 40.11], [5.34, 7.69, 40.09], [2.27, 1.59, 39.81], [0.91, 3.59, 39.78], [4.26, 9.83, 39.8], [4.07, 12.3, 38.97], [3.06, 4.45, 38.83], [0.43, 6.2, 38.75], [2.31, 8.53, 38.65], [6.39, 10.27, 38.57], [5.38, 2.43, 38.42], [1.83, 11.14, 37.61], [5.18, 4.89, 37.6], [0.48, 0.64, 37.58], [4.11, 7.03, 37.31], [3.04, 2.04, 37.29], [3.06, 8.27, 37.22], [6.42, 2.03, 37.22], [6.39, 8.25, 37.16], [0.76, 3.26, 37.14], [3.83, 9.65, 36.86], [1.83, 5.4, 36.85], [5.18, 11.65, 36.83], [2.03, 7.87, 36.03], [3.04, 0.02, 35.88], [5.66, 1.77, 35.8], [3.79, 4.1, 35.7], [6.41, 5.84, 35.62], [0.72, 10.49, 35.47], [0.91, 0.46, 34.65], [4.27, 6.71, 34.67], [5.62, 8.7, 34.64], [1.99, 2.6, 34.36], [3.06, 10.1, 34.34], [6.38, 10.09, 34.28], [3.03, 3.84, 34.27], [6.41, 3.82, 34.21], [5.34, 11.32, 34.19], [2.27, 5.22, 33.92], [0.91, 7.22, 33.88], [4.26, 0.97, 33.9], [4.07, 3.44, 33.07], [3.06, 8.08, 32.93], [0.43, 9.82, 32.85], [2.31, 12.16, 32.75], [6.4, 1.44, 32.73], [5.36, 6.08, 32.53], [1.82, 2.24, 31.78], [5.18, 8.54, 31.66], [0.49, 4.31, 31.67], [4.14, 10.65, 31.42], [2.99, 5.74, 31.39], [3.1, 11.89, 31.33], [6.39, 5.68, 31.34], [6.46, 11.91, 31.19], [0.7, 6.95, 31.2], [3.92, 0.76, 31.0], [1.86, 9.13, 30.98], [5.18, 2.77, 31.02], [2.08, 11.53, 30.11], [2.87, 3.6, 30.05], [5.63, 5.41, 29.92], [3.64, 7.95, 29.73], [6.53, 9.57, 29.66], [0.54, 1.53, 29.77], [0.86, 4.09, 28.93], [4.41, 10.23, 28.63], [5.89, 12.48, 28.02], [2.13, 6.14, 28.55], [2.98, 1.15, 28.51], [6.43, 1.48, 28.34], [3.15, 7.39, 28.25], [0.0, 7.53, 28.43], [5.2, 2.5, 28.6], [2.44, 8.61, 27.44], [1.09, 10.91, 27.44], [4.05, 4.51, 28.22], [4.52, 6.83, 27.53], [3.3, 11.64, 27.21], [0.76, 2.19, 27.28]], "relaxed_positions_A": [[1.58, 6.9, 6.75], [1.78, 0.65, 6.75], [0.39, 9.42, 6.59], [2.98, 3.18, 6.61], [1.71, 4.81, 7.31], [1.65, 11.05, 7.31], [3.74, 10.59, 7.54], [6.33, 4.35, 7.54], [0.77, 8.1, 7.45], [2.59, 1.86, 7.46], [5.97, 2.32, 8.26], [4.08, 8.55, 8.26], [1.82, 8.75, 8.58], [1.52, 2.51, 8.58], [3.91, 1.32, 8.3], [6.14, 7.56, 8.28], [6.33, 0.09, 8.95], [3.73, 6.33, 8.95], [1.38, 5.3, 9.53], [1.97, 11.54, 9.52], [4.23, 11.78, 9.35], [5.83, 5.54, 9.35], [2.75, 5.92, 10.19], [0.6, 12.17, 10.18], [5.97, 3.35, 10.14], [4.09, 9.59, 10.14], [1.71, 9.34, 10.72], [1.65, 3.1, 10.72], [3.37, 4.61, 10.92], [6.68, 10.86, 10.91], [2.44, 7.16, 11.15], [0.92, 0.92, 11.15], [4.31, 12.09, 11.67], [5.74, 5.85, 11.67], [3.34, 2.12, 11.96], [0.01, 8.36, 11.96], [4.99, 9.9, 12.15], [5.06, 3.65, 12.15], [0.65, 3.32, 12.63], [2.7, 9.57, 12.63], [3.96, 0.81, 12.7], [6.09, 7.05, 12.7], [2.5, 7.41, 13.37], [0.85, 1.17, 13.37], [5.29, 1.43, 13.44], [4.77, 7.67, 13.44], [0.44, 6.56, 13.85], [2.91, 0.32, 13.85], [2.91, 5.28, 14.05], [0.44, 11.52, 14.05], [4.77, 10.41, 14.45], [5.29, 4.16, 14.45], [0.85, 4.43, 14.52], [2.5, 10.67, 14.52], [6.09, 11.03, 15.19], [3.96, 4.79, 15.19], [2.7, 8.52, 15.26], [0.65, 2.27, 15.26], [5.06, 1.94, 15.74], [4.99, 8.19, 15.74], [0.01, 9.72, 15.94], [3.34, 3.47, 15.94], [5.72, 12.25, 16.19], [4.33, 6.0, 16.19], [0.98, 4.72, 16.77], [2.37, 10.96, 16.77], [6.7, 7.25, 17.02], [3.36, 1.0, 17.02], [1.64, 2.53, 17.21], [1.71, 8.78, 17.21], [4.0, 8.45, 17.69], [6.06, 2.2, 17.69], [0.61, 5.93, 17.77], [2.74, 12.18, 17.77], [5.86, 0.05, 18.44], [4.2, 6.29, 18.44], [1.94, 6.56, 18.51], [1.41, 0.31, 18.51], [3.79, 11.69, 18.91], [6.27, 5.44, 18.91], [6.27, 10.4, 19.11], [3.79, 4.16, 19.11], [1.41, 3.05, 19.52], [1.94, 9.29, 19.52], [4.2, 9.55, 19.59], [5.86, 3.31, 19.59], [2.74, 3.67, 20.26], [0.61, 9.91, 20.26], [6.06, 1.16, 20.33], [4.0, 7.4, 20.33], [1.71, 7.07, 20.81], [1.64, 0.82, 20.81], [3.37, 2.36, 21.0], [6.68, 8.6, 20.99], [2.37, 4.9, 21.23], [0.96, 11.13, 21.25], [4.27, 9.83, 21.83], [5.81, 3.55, 21.82], [3.29, 12.35, 22.15], [0.1, 6.11, 22.16], [4.95, 7.66, 22.24], [5.1, 1.37, 22.28], [0.7, 1.12, 22.84], [2.63, 7.41, 22.8], [3.94, 11.03, 22.86], [6.08, 4.79, 22.8], [2.35, 5.2, 23.49], [0.89, 11.46, 23.53], [5.3, 11.66, 23.53], [4.67, 5.47, 23.29], [0.28, 4.36, 24.1], [2.97, 10.57, 24.09], [2.88, 3.14, 24.25], [0.5, 9.41, 24.34], [4.78, 8.24, 24.51], [5.29, 1.9, 24.5], [0.87, 2.05, 24.9], [2.45, 8.33, 24.82], [6.07, 8.83, 25.33], [4.09, 2.72, 25.25], [2.88, 6.25, 25.31], [0.47, 12.42, 25.44], [4.83, 12.19, 25.81], [5.03, 6.06, 25.43], [0.07, 7.49, 25.95], [3.46, 1.61, 26.22], [5.64, 9.93, 26.45], [4.75, 3.99, 26.02], [4.45, 8.52, 47.0], [6.45, 11.19, 47.17], [1.1, 3.14, 46.92], [0.88, 5.64, 46.36], [4.41, 11.92, 46.7], [5.53, 1.61, 46.29], [2.01, 7.74, 46.28], [3.29, 2.87, 45.83], [6.46, 2.91, 46.02], [3.18, 8.89, 46.07], [6.63, 9.21, 46.11], [5.5, 4.25, 46.12], [2.55, 10.39, 46.04], [0.98, 0.03, 45.84], [4.36, 6.34, 45.61], [3.73, 8.58, 44.54], [3.05, 0.8, 44.81], [0.3, 2.7, 44.48], [2.39, 4.99, 44.58], [6.39, 6.65, 44.53], [5.3, 11.23, 44.32], [1.81, 7.51, 43.49], [5.2, 1.19, 43.52], [0.5, 9.53, 43.51], [4.04, 3.36, 43.3], [3.0, 10.84, 43.33], [3.07, 4.65, 43.12], [6.38, 10.89, 43.16], [6.36, 4.61, 43.01], [0.71, 12.14, 43.14], [3.9, 5.98, 42.74], [1.81, 1.74, 42.75], [5.17, 8.07, 42.7], [2.03, 4.24, 41.93], [3.05, 8.89, 41.78], [5.67, 10.63, 41.7], [3.79, 0.47, 41.6], [6.41, 2.22, 41.52], [0.72, 6.86, 41.37], [0.92, 9.33, 40.55], [4.27, 3.08, 40.57], [5.62, 5.08, 40.53], [1.99, 11.47, 40.26], [3.06, 6.48, 40.24], [6.39, 6.46, 40.18], [3.04, 0.22, 40.17], [6.41, 0.2, 40.11], [5.34, 7.7, 40.09], [2.27, 1.6, 39.82], [0.92, 3.6, 39.78], [4.27, 9.84, 39.8], [4.07, 12.3, 38.97], [3.06, 4.46, 38.83], [0.43, 6.2, 38.75], [2.32, 8.53, 38.65], [6.4, 10.28, 38.57], [5.39, 2.44, 38.43], [1.83, 11.14, 37.62], [5.19, 4.9, 37.6], [0.48, 0.65, 37.58], [4.11, 7.04, 37.31], [3.04, 2.05, 37.29], [3.07, 8.27, 37.23], [6.42, 2.03, 37.23], [6.39, 8.26, 37.16], [0.76, 3.26, 37.14], [3.83, 9.65, 36.87], [1.84, 5.41, 36.85], [5.19, 11.65, 36.83], [2.03, 7.87, 36.03], [3.05, 0.03, 35.88], [5.67, 1.77, 35.8], [3.79, 4.1, 35.7], [6.41, 5.84, 35.62], [0.72, 10.49, 35.48], [0.92, 0.47, 34.65], [4.27, 6.71, 34.67], [5.62, 8.71, 34.64], [1.99, 2.61, 34.36], [3.06, 10.11, 34.34], [6.39, 10.09, 34.28], [3.04, 3.84, 34.28], [6.41, 3.83, 34.21], [5.34, 11.32, 34.19], [2.27, 5.23, 33.92], [0.92, 7.22, 33.89], [4.27, 0.98, 33.9], [4.07, 3.44, 33.08], [3.06, 8.09, 32.94], [0.43, 9.83, 32.86], [2.32, 12.16, 32.75], [6.4, 1.45, 32.74], [5.37, 6.08, 32.53], [1.82, 2.23, 31.78], [5.19, 8.55, 31.66], [0.49, 4.32, 31.67], [4.14, 10.65, 31.43], [2.99, 5.75, 31.39], [3.11, 11.89, 31.33], [6.39, 5.69, 31.34], [6.46, 11.91, 31.18], [0.7, 6.95, 31.2], [3.93, 0.76, 31.0], [1.86, 9.13, 30.98], [5.19, 2.77, 31.03], [2.09, 11.53, 30.11], [2.87, 3.59, 30.05], [5.63, 5.41, 29.92], [3.65, 7.96, 29.73], [6.53, 9.58, 29.67], [0.53, 1.52, 29.78], [0.87, 4.09, 28.92], [4.41, 10.23, 28.63], [5.88, 12.47, 28.03], [2.13, 6.15, 28.57], [3.0, 1.14, 28.52], [6.42, 1.48, 28.35], [3.15, 7.39, 28.25], [-0.01, 7.54, 28.43], [5.2, 2.5, 28.6], [2.43, 8.61, 27.45], [1.09, 10.91, 27.43], [4.05, 4.51, 28.22], [4.51, 6.83, 27.53], [3.29, 11.63, 27.2], [0.76, 2.17, 27.28]], "largest_force_eV_per_A": 0.046}, "notes_on_the_results": {"warnings": ["Sr₃SiO₅'s bare levels, and so the dipole, are those of its partly filled plane, and may be far from a real surface's. So may the line-up, where the crystals hardly bond.", "The joined cell has rearranged, moving an atom of O in Sr₃SiO₅ by 1.3 Å, and another search could end elsewhere."]}, "run_times": ["structure search with the learned potential PET-MAD and D3 (254 atoms): 1,441 s on 16 vCPUs (AMD EPYC).", "r²SCAN+rVV10 potentials and edges of a bulk crystal in our DFT code, 2 runs (32 to 36 atoms): 10 to 22 s each on 16 vCPUs (AMD EPYC, Intel Xeon).", "HSE06 band edges of a bulk crystal in our DFT code, 2 runs (32 to 36 atoms): 7 to 8 s each on 60 vCPUs (AMD EPYC).", "r²SCAN+rVV10 relaxation of a slab in our DFT code, 7 runs (126 to 254 atoms): 162 to 889 s each on 16 vCPUs (AMD EPYC).", "r²SCAN+rVV10 single point of a slab in our DFT code, 7 runs (126 to 254 atoms): 63 to 499 s each on 16 vCPUs (AMD EPYC, Intel Xeon)."]}